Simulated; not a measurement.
{"material": "P6₃/mmc CaIn₂P₂(0001) on Fm-3m ThO₂(111)", "family": "junctions of semiconductors and insulators", "design": {"substrate": "ThO2", "film": "CaIn2P2", "fit": 1}, "method": "One abrupt interface between two stoichiometric slabs in vacuum, at 0 K, with the film strained to the substrate. Indices are on the axes of each space group's standard setting. Each crystal was relaxed beforehand in r²SCAN+rVV10 in VASP. The learned potential PET-MAD ranked its faces and endings, and with D3 chose the arrangement, and but for magnetic metals and some other magnets set the film's thinning and inner displacements and each slab's far face, which DFT holds as they are. r²SCAN+rVV10 in our DFT code (PAW, 480 eV, dipole correction) relaxed up to 6 Å on each side of the interface, and the same atoms of each slab alone, for up to three pairs of endings. The values are those of the pair with the highest work of separation less the cost of its two cuts, which is the potential's less what the bare slabs gain in DFT. Band edges are those of the unstrained bulk crystals in HSE06, plus any spin–orbit shift from r²SCAN in VASP, lined up by the atoms' potentials in each slab's middle, and followed to the interface along any field there.", "check_against_measurements": {"summary": "The valence offsets were compared with published measurements on 103 pairs, whatever face was measured, and the conduction offsets on 40, many of them derived from measured gaps. They were 0.91 and 0.93 eV off (root mean square). Half of the valence offsets were within 0.38 eV, but 19 missed by over 1 eV, and the worst by 3.9 eV. Sorted afterwards, those with a face that is said to be made neutral by a partly filled plane, or with a warning of a field, did no better than predicting no change, and those with a gap of over 6 eV were about 1.2 eV off. The work and the dipole are unchecked. About a fifth of the library was added after this comparison: most of its magnets, ordered alloys and semimetals, every crystal of over 24 atoms, and those with Pr, Nd or a noble gas.", "properties": {"valence offset": {"bar": "missed, with a mean error in a change of 0.92 eV, against a bar of 0.35 and 1.76 for predicting no change", "least_change_taken_as_resolved": "0.95 eV"}, "conduction offset": {"bar": "missed, with a mean error in a change of 0.70 eV, against a bar of 0.35 and 1.42 for predicting no change", "least_change_taken_as_resolved": "0.95 eV"}}}, "known_limit": "Our DFT code often warns that a k-mesh, which is shifted off Γ, lacks the crystal's symmetry. For 107 bulk crystals with that warning, the HSE06 gaps were within 0.1 eV of VASP's. Its effect on the slabs is untested.", "warnings": ["Nothing tests how far the two crystals would react in time, or whether this interface could be grown. Other faces, endings or oxygen contents can give very different values."], "caution": "Some of these results are doubtful; see the notes after them.", "substrate": {"formula": "ThO2", "space_group": "Fm-3m", "lattice_lengths_A": [5.59, 5.59, 5.59], "face": "(111)", "cells_in_the_ending": 1, "outer_planes_before_relaxing": "O, Th at 0.8 Å, O at 1.6 Å", "on_the_relaxed_bare_face": "each element's outermost atom lies at a depth of 0.0 Å for O and 0.8 Å for Th", "hse06_gap_eV": 6.03, "r2scan_rvv10_gap_without_spin_orbit_coupling_eV": 4.88, "spin_orbit_coupling_included": true, "bare_ionisation_energy_eV": 6.94, "bare_electron_affinity_eV": 0.91}, "film": {"formula": "CaIn2P2", "space_group": "P6_3/mmc", "lattice_lengths_A": [4.036, 4.036, 17.422], "face": "(0001)", "cells_in_the_ending": 1, "outer_planes_before_relaxing": "In, P at 1.2 Å, Ca at 3.0 Å", "on_the_relaxed_bare_face": "each element's outermost atom lies at a depth of 0.0 Å for In, 1.2 Å for P and 3.0 Å for Ca", "note": "The lattice lengths are the unstrained crystal's, and the bare levels the strained film's.", "hse06_gap_eV": 1.14, "r2scan_rvv10_gap_without_spin_orbit_coupling_eV": 0.86, "spin_orbit_coupling_included": true, "bare_ionisation_energy_eV": 4.32, "bare_electron_affinity_eV": 3.18}, "fit": "1 cell of CaIn₂P₂(0001) on 1 of ThO₂(111), with [1-210] along [10-1], in 13.5 Å² and 33 atoms; the film is strained by −2.1% and −2.1% in the plane and +1.4% along its normal", "values": {"valence_offset_eV": 2.91, "conduction_offset_eV": -1.98, "work_of_separation_J_per_m2": 0.78, "shortest_distance_across_A": 3.18, "interface_dipole_eV": 0.29, "alignment": "straddling (type I), with the lower conduction edge in CaIn₂P₂ and the higher valence edge in CaIn₂P₂"}, "standard_errors": {}, "definitions": {"valence_offset_eV": "The film's valence edge less the substrate's.", "conduction_offset_eV": "The film's conduction edge less the substrate's.", "work_of_separation_J_per_m2": "The energy to part the interface into two relaxed slabs, with the film still strained.", "shortest_distance_across_A": "The shortest distance between an atom of the substrate and one of the film.", "interface_dipole_eV": "How far joining raises the film's levels against the substrate's, from where a common vacuum level puts them."}, "search": ["the learned potential PET-MAD, with D3's dispersion, relaxed 32 placings, and has a work of separation of 0.78 J/m² for this one", "ThO₂ ends, before relaxing and in one cell of its face, in O, Th at 0.8 Å, O at 1.6 Å", "CaIn₂P₂ ends, before relaxing and in one cell of its face, in In, P at 1.2 Å, Ca at 3.0 Å"], "other_endings": [], "bonding": "shortest distance across 3.18 Å (In–O, the film's atom first); contacts within 1.17 times their covalent radii and 0.7 Å of both atoms' shortest: In–Th 22.2 per nm² at 3.71–3.73 Å", "structure": {"cell_A": [[3.952, 0.0, 0.0], [-1.976, 3.423, 0.0], [0.0, 0.0, 57.6]], "symbols": "O Th O O Th O O Th O O Th O O Th O O Th O In P Ca P In In P Ca P In In P Ca P In", "substrate_atoms": 18, "positions_from_the_learned_potential_A": [[3.95, 0.0, 6.95], [1.97, 1.14, 7.69], [-0.0, 2.28, 8.53], [1.98, 1.14, 10.04], [-0.0, 2.28, 10.86], [-1.98, 3.42, 11.67], [0.0, 2.28, 13.29], [-1.98, 3.42, 14.09], [1.98, 1.14, 14.9], [-1.98, 3.42, 16.51], [1.98, 1.14, 17.32], [0.0, 2.28, 18.13], [1.98, 1.14, 19.73], [0.0, 2.28, 20.57], [-1.97, 3.42, 21.37], [0.0, 2.28, 22.88], [0.0, 0.0, 23.75], [1.98, 1.14, 24.35], [1.98, 3.41, 50.65], [0.0, 2.27, 49.36], [1.98, 1.13, 47.61], [1.98, 3.41, 45.76], [0.01, 2.27, 44.55], [0.0, 2.27, 41.77], [1.98, 3.41, 40.56], [1.98, 1.13, 38.75], [0.0, 2.27, 36.93], [1.98, 3.41, 35.72], [1.98, 3.41, 32.94], [0.01, 2.27, 31.73], [1.98, 1.13, 29.88], [1.98, 3.41, 28.13], [0.01, 2.27, 26.85]], "relaxed_positions_A": [[3.95, 0.0, 6.95], [1.97, 1.14, 7.69], [-0.0, 2.28, 8.53], [1.98, 1.14, 10.04], [-0.0, 2.28, 10.86], [-1.98, 3.42, 11.67], [0.0, 2.28, 13.29], [-1.98, 3.42, 14.09], [1.98, 1.14, 14.9], [-1.98, 3.42, 16.51], [1.98, 1.14, 17.32], [0.0, 2.28, 18.13], [1.98, 1.14, 19.75], [0.0, 2.28, 20.56], [-1.98, 3.42, 21.38], [0.0, 2.28, 22.92], [0.0, -0.0, 23.76], [1.98, 1.14, 24.46], [1.97, 3.42, 50.43], [-0.01, 2.28, 49.15], [1.96, 1.14, 47.4], [1.97, 3.42, 45.55], [-0.01, 2.28, 44.34], [-0.01, 2.28, 41.56], [1.97, 3.42, 40.35], [1.97, 1.14, 38.53], [-0.01, 2.28, 36.72], [1.97, 3.42, 35.51], [1.97, 3.42, 32.73], [-0.01, 2.28, 31.52], [1.97, 1.14, 29.72], [1.96, 3.42, 27.89], [-0.01, 2.28, 26.69]], "largest_force_eV_per_A": 0.064}, "notes_on_the_results": {"warnings": ["The slab of CaIn₂P₂ carries a field, by which its levels are put 0.20 eV lower at the interface than in its middle. The values are less sure for that.", "Alone, the slab of CaIn₂P₂ has states deep in its gap, as a face that isn't fully reconstructed does. Its bare levels, the dipole and the work may therefore be far from a real surface's, and so may the line-up where the crystals hardly bond.", "The joined cell has next to no gap in r²SCAN, so the offsets depend on how the states there are filled."]}, "run_times": ["structure search with the learned potential PET-MAD and D3 (33 atoms): 68 s on 16 vCPUs (AMD EPYC).", "r²SCAN+rVV10 potentials and edges of a bulk crystal in our DFT code, 2 runs (3 to 10 atoms): 4 to 14 s each on 16 vCPUs (AMD EPYC, Intel Xeon).", "HSE06 band edges of a bulk crystal in our DFT code, 2 runs (3 to 10 atoms): 6 to 13 s each on 16 vCPUs (AMD EPYC, Intel Xeon).", "r²SCAN+rVV10 relaxation of a slab in our DFT code, 3 runs (15 to 33 atoms): 38 to 277 s each on 16 vCPUs (AMD EPYC, Intel Xeon).", "r²SCAN+rVV10 single point of a slab in our DFT code, 3 runs (15 to 33 atoms): 6 to 55 s each on 16 vCPUs (AMD EPYC, Intel Xeon)."]}